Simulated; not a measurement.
{"reaction": "NbF5 + SiH2Cl2 → NbHF4 + SiHCl2F", "what": "Exchange of ligands in the gas: F on Nb changes places with H on the Si of SiH2Cl2.", "about": "One reaction of two uncharged molecules in the gas. The first is a precursor for atomic layer or chemical vapour deposition, a fragment of one or the product of its earlier exchanges, and the other a co-reactant, etchant, by-product or radical that it may meet. Such reactions run where doses overlap, and are only analogues of those on a surface. The reaction was listed by rule, so the same pair may react faster in another way, and its molecules may never have been made. Each is taken as a monomer, though some, such as BH3 and many of Al's, dimerise. Formulas show which atoms are joined, and no multiple bonds.", "method": {"program": "PySCF 2.15.1, in Gaussian basis sets with density fitting. Elements beyond Kr have scalar-relativistic core potentials, and lighter ones no relativity.", "search": "The learned potential OrbMol-v2 searched each molecule's shapes, conformers and spins. It sought the path from random guesses with the bonds half made, and by drawing the free molecules together, and followed each saddle down on both sides. Isomers of one complex are taken to interconvert freely.", "structures": "The lowest few forms of each molecule and the lowest path's saddles were relaxed in ωB97X-D3(BJ), in def2-TZVP with def2-SVP on C and H. So were that path's intermediates, and the reactants' complex and the deepest one where the potential binds them by over 34 kJ/mol, in one whole spin. That functional also gave the harmonic vibrations (by finite differences), the dipoles, the Mayer bond orders and the Hirshfeld charges, whose free atoms are spherical, spin-restricted Hartree–Fock ones.", "energies": "Single points on those structures in def2-TZVPD, with no counterpoise correction. ωB97M-V is the main method, and each molecule has the spin that is lowest in it. Open shells are unrestricted, and so is a singlet saddle, pair's complex or molecule with a partly filled d shell, where ωB97X-D3(BJ) finds that lower. Those states were tested for stability only in that functional, from which the others start. The d⁰ molecules of Cr, Ru and Os were tested too, unless a doubt says otherwise, but are taken as open shells only where all four functionals prefer that by 8 kJ/mol or more, since exact exchange favours it. Other singlet molecules are restricted and untested. r²SCAN has no exact exchange, and usually puts barriers too low. Spin–orbit coupling is left out, but for the levels of free O, OH and halogen atoms, which are from separate first-order PBE0 runs in our DFT code.", "CCSD(T)": "On restricted Hartree–Fock orbitals with a frozen core, in def2-TZVPP, plus MP2's change on going to def2-QZVPP. It isn't extrapolated to a complete basis. Transition metals' outer s and p shells, and the d shells of Ga to Br and In to I, are correlated in these valence bases with no counterpoise correction, which overbinds their saddles and complexes (by up to 26 kJ/mol, or 39%, in a few tests in MP2).", "thermal_terms": "Ideal gases at 1 bar, of rigid rotors with unscaled harmonic vibrations, each in one conformer. The entropy of modes under about 100 cm⁻¹ is damped by Grimme's formula. All the methods share these terms.", "rates": "Transition-state theory from the free reactants over each saddle, with Eckart's tunnelling. That is in series with their meeting, as hard spheres 5 Å across, and with the products' parting, by detailed balance with such a meeting (or for a single product, with its falling apart at kT/h). They're forward rates, in the limit of high pressure, with any complex in a steady state. An error of 10 kJ/mol changes one eightfold at 300 °C. The shared entropies' error can be tenfold too, and isn't in the spread."}, "known_errors": ["Against measurements on small molecules, ωB97M-V missed three of our five marks. Its reaction enthalpies are off by 7 kJ/mol on average (8%) in 27 cases with no transition metal, which passed, and by 20 (24%) in 14 with one, which missed. Its 16 rates of abstraction are off threefold on average, which passed. Its 12 other rates are off twentyfold, and their changes between like cases by 106%, which missed. The worst are its only two of transition metals: Ti(NMe2)4 with NH3 is ten million times too slow, for no known reason, and Fe(CO)4 with H2, which changes spin, 20,000 times too fast. Its 20 activation energies are off by 7 kJ/mol (42%), which missed. In that order CCSD(T), which lacks that Ti case, is off by 6%, 16%, elevenfold, eightfold and 21%. Four more cases have no calculated rate. Nearly all the rates are of silanes and germanes, and none is of Mo, W, Ru, Rh or Ir, nor of an exchange between centres, a silylation, an addition to an oxo or a transfer of O.", "In 47 random cases with a rate, most of them small, a separate search from other random starts gave one over ten times higher in 1 (2%), by 300,000 times, and over ten times lower in 2.", "DFT refines only the potential's lowest saddle for a stage, unless that fails. "], "molecules": {"NbF5": {"spin": "singlet", "reacting_bonds": ["Nb–F 1.87 Å, order 0.93"], "charges_e": ["Nb +1.16"], "dipole_D": 0.01, "symmetry_number": 6}, "SiH2Cl2": {"spin": "singlet", "reacting_bonds": ["Si–H 1.47 Å, order 0.94"], "charges_e": ["Si +0.35"], "dipole_D": 1.23, "symmetry_number": 2}, "NbHF4": {"spin": "singlet", "reacting_bonds": ["Nb–H 1.73 Å, order 0.96"], "charges_e": ["Nb +1.05"], "dipole_D": 0.09, "symmetry_number": 2}, "SiHCl2F": {"spin": "singlet", "reacting_bonds": ["Si–F 1.59 Å, order 1.15"], "charges_e": ["Si +0.43"], "dipole_D": 1.05, "symmetry_number": 1}}, "reaction_enthalpy_at_298_K_kJ_mol": {"ωB97M-V": 13.6, "PW6B95-D3(BJ)": 16.5, "PBE0-D3(BJ)": 20.2, "r²SCAN-D4": 26.2, "CCSD(T)": 14.2, "range": "12.6 kJ/mol, 69% of their mean size", "signs": "agree"}, "of_which_zero_point_kJ_mol": 0.2, "reaction_entropy_at_298_K_J_mol_K": 14.1, "ωB97M-V_reaction_free_energy_at_1_bar_kJ_mol": {"100 °C": 8.2, "200 °C": 6.5, "300 °C": 4.8, "400 °C": 3.1}, "paths": [{"whole_spin": "singlet", "tries": 192, "path": "The lowest found. A lower one may exist.", "stages": [{"saddle_between": "the reactants' complex and the products' complex, by descents in DFT", "imaginary_mode_cm-1": "99i", "enthalpy_over_the_free_reactants_at_298_K_kJ_mol": {"ωB97M-V": 60.9, "PW6B95-D3(BJ)": 55.7, "PBE0-D3(BJ)": 59.2, "r²SCAN-D4": 55.8, "CCSD(T)": 60.4, "range": "5.2 kJ/mol, 9% of their mean size", "signs": "agree"}, "of_which_zero_point_kJ_mol": 6.1, "entropy_at_298_K_J_mol_K": -170.8, "parting": ["Nb–F 2.11 Å, order 0.35", "Si–H 1.65 Å, order 0.47"], "forming": ["Nb–H 1.88 Å, order 0.49", "Si–F 1.81 Å, order 0.61"], "other_bonds_between_the_two": ["Nb–Si 3.01 Å, order 0.19"], "charge_on_the_first_reactants_atoms_e": 0.05, "structure_Å": "Nb 0.00 0.00 0.00; F -0.51 0.58 1.68; F 0.77 -1.75 0.90; F 1.77 0.45 -0.01; F -0.12 -1.05 -1.53; F -0.85 1.40 -0.83; Cl -1.18 -2.48 2.98; Si -0.74 -2.74 1.01; H 0.11 -3.91 0.78; H -1.29 -1.27 0.49; Cl -2.44 -3.40 0.03"}], "lowest_complexes_found": [{"what": "the reactants' complex", "enthalpy_over_the_free_reactants_at_298_K_kJ_mol": {"ωB97M-V": -25.3, "PW6B95-D3(BJ)": -23.9, "PBE0-D3(BJ)": -19.5, "r²SCAN-D4": -23.1, "range": "5.8 kJ/mol, 25% of their mean size", "signs": "agree"}, "entropy_at_298_K_J_mol_K": -146.7, "parting": ["Nb–F 1.89 Å, order 0.84", "Si–H 1.47 Å, order 0.95"], "forming": ["Nb–H 3.90 Å, order 0.00", "Si–F 2.81 Å, order 0.04"], "other_bonds_between_the_two": ["Nb–Cl 2.79 Å, order 0.35"], "charge_on_the_first_reactants_atoms_e": -0.15}]}], "rates": {"°C": [100, 200, 300, 400], "log10_rate_constant_cm3_per_molecule_and_s": {"ωB97M-V": [-23.9, -22.0, -20.8, -19.8], "PW6B95-D3(BJ)": [-23.2, -21.4, -20.3, -19.4], "PBE0-D3(BJ)": [-23.7, -21.8, -20.6, -19.7], "r²SCAN-D4": [-23.2, -21.5, -20.3, -19.4], "CCSD(T)": [-23.9, -22.0, -20.7, -19.8], "range": [0.7, 0.6, 0.5, 0.4]}, "ωB97M-V_log10_chance_per_collision": [-14.4, -12.5, -11.3, -10.4], "ωB97M-V_limited_at_300_°C_by": "a saddle", "ωB97M-V_tunnelling_factor_at_the_highest_saddle": [1.0, 1.0, 1.0, 1.0]}, "run_times": ["search over shapes, conformers and spins, with the learned potential OrbMol-v2, 4 runs (5 to 6 atoms): 12 to 25 s each on 4 vCPUs (AMD EPYC, Intel Xeon).", "ωB97X-D3(BJ) relaxations and vibrations, and single points in four functionals, in PySCF, 2 runs (6 atoms): 133 to 174 s each on 8 vCPUs (AMD EPYC).", "ωB97X-D3(BJ) relaxations and vibrations, and single points in four functionals, in PySCF, 2 runs (5 atoms): 66 to 121 s each on 4 vCPUs (AMD EPYC, Intel Xeon).", "search for a reaction's path, with the learned potential OrbMol-v2, 2 runs (11 atoms): 114 to 319 s each on 16 vCPUs (Intel Xeon).", "ωB97X-D3(BJ) saddle search and vibrations, and single points in four functionals, in PySCF (11 atoms): 1,569 s on 16 vCPUs (AMD EPYC).", "ωB97X-D3(BJ) relaxation of a complex, its vibrations, and single points in four functionals, in PySCF (11 atoms): 808 s on 16 vCPUs (AMD EPYC).", "CCSD(T) in a triple-zeta basis, and MP2 in that and a quadruple-zeta one, in PySCF (11 atoms): 2,723 s on 32 vCPUs (AMD EPYC).", "CCSD(T) in a triple-zeta basis, and MP2 in that and a quadruple-zeta one, in PySCF, 2 runs (6 atoms): 269 to 463 s each on 8 vCPUs (AMD EPYC).", "CCSD(T) in a triple-zeta basis, and MP2 in that and a quadruple-zeta one, in PySCF, 2 runs (5 atoms): 63 to 154 s each on 4 vCPUs (AMD EPYC)."]}